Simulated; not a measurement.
{"material": "I4/mmm Sr₄P₂O(110) on R-3m NaErS₂(0001)", "family": "junctions of semiconductors and insulators", "design": {"substrate": "NaErS2", "film": "Sr4P2O", "fit": 1}, "method": "One abrupt interface between two stoichiometric slabs in vacuum, at 0 K, with the film strained to the substrate. Indices are on the axes of each space group's standard setting. Each crystal was relaxed beforehand in r²SCAN+rVV10 in VASP. The learned potential PET-MAD ranked its faces and endings, and with D3 chose the arrangement, and but for magnetic metals and some other magnets set the film's thinning and inner displacements and each slab's far face, which DFT holds as they are. r²SCAN+rVV10 in our DFT code (PAW, 480 eV, dipole correction) relaxed up to 6 Å on each side of the interface, and the same atoms of each slab alone, for up to three pairs of endings. The values are those of the pair with the highest work of separation less the cost of its two cuts, which is the potential's less what the bare slabs gain in DFT. Band edges are those of the unstrained bulk crystals in HSE06, plus any spin–orbit shift from r²SCAN in VASP, lined up by the atoms' potentials in each slab's middle, and followed to the interface along any field there.", "check_against_measurements": {"summary": "The valence offsets were compared with published measurements on 103 pairs, whatever face was measured, and the conduction offsets on 40, many of them derived from measured gaps. They were 0.91 and 0.93 eV off (root mean square). Half of the valence offsets were within 0.38 eV, but 19 missed by over 1 eV, and the worst by 3.9 eV. Sorted afterwards, those with a face that is said to be made neutral by a partly filled plane, or with a warning of a field, did no better than predicting no change, and those with a gap of over 6 eV were about 1.2 eV off. The work and the dipole are unchecked. About a fifth of the library was added after this comparison: most of its magnets, ordered alloys and semimetals, every crystal of over 24 atoms, and those with Pr, Nd or a noble gas.", "properties": {"valence offset": {"bar": "missed, with a mean error in a change of 0.92 eV, against a bar of 0.35 and 1.76 for predicting no change", "least_change_taken_as_resolved": "0.95 eV"}, "conduction offset": {"bar": "missed, with a mean error in a change of 0.70 eV, against a bar of 0.35 and 1.42 for predicting no change", "least_change_taken_as_resolved": "0.95 eV"}}}, "known_limit": "Where our DFT code holds a lanthanide's 4f shell in the core, it uses pslibrary's PAW files with an added f projector. That projector was set by agreement with VASP, so a repeat in VASP isn't wholly independent. Our DFT code often warns that a k-mesh, which is shifted off Γ, lacks the crystal's symmetry. For 107 bulk crystals with that warning, the HSE06 gaps were within 0.1 eV of VASP's. Its effect on the slabs is untested.", "warnings": ["The 4f electrons of Er are held in the core, as for a trivalent atom, by pslibrary's PAW files with an added f projector that was set by agreement with VASP.", "Nothing tests how far the two crystals would react in time, or whether this interface could be grown. Other faces, endings or oxygen contents can give very different values."], "caution": "Some of these results are doubtful; see the notes after them.", "substrate": {"formula": "NaErS2", "space_group": "R-3m", "lattice_lengths_A": [3.914, 3.914, 19.637], "face": "(0001)", "cells_in_the_ending": 2, "outer_planes_before_relaxing": "Na, S₂ at 1.8 Å", "on_the_relaxed_bare_face": "each element's outermost atom lies at a depth of 0.0 Å for Na, 1.4 Å for S and 2.9 Å for Er", "hse06_gap_eV": 3.14, "r2scan_rvv10_gap_without_spin_orbit_coupling_eV": 2.64, "spin_orbit_coupling_included": true, "bare_ionisation_energy_eV": 3.63, "bare_electron_affinity_eV": 0.5}, "film": {"formula": "Sr4P2O", "space_group": "I4/mmm", "lattice_lengths_A": [4.796, 4.796, 15.947], "face": "(110)", "cells_in_the_ending": 1, "outer_planes_before_relaxing": "Sr, Sr₂P₂O at 1.7 Å (the cut goes through a plane of Sr₂, and leaves it partly filled, with Sr)", "on_the_relaxed_bare_face": "each element's outermost atom lies at a depth of 0.0 Å for Sr, 1.3 Å for O and 1.6 Å for P", "note": "The lattice lengths are the unstrained crystal's, and the bare levels the strained film's.", "hse06_gap_eV": 1.91, "r2scan_rvv10_gap_without_spin_orbit_coupling_eV": 1.52, "spin_orbit_coupling_included": true, "bare_ionisation_energy_eV": 2.44, "bare_electron_affinity_eV": 0.53}, "fit": "2 cells of Sr₄P₂O(110) on 8 of NaErS₂(0001), with [1-10] along [1-100], in 106.1 Å² and 194 atoms; the film is strained by −0.1% and −1.8% in the plane and +0.7% along its normal", "values": {"valence_offset_eV": 2.02, "conduction_offset_eV": 0.79, "work_of_separation_J_per_m2": 0.96, "shortest_distance_across_A": 2.85, "interface_dipole_eV": 0.83, "alignment": "staggered (type II), with the lower conduction edge in NaErS₂ and the higher valence edge in Sr₄P₂O"}, "standard_errors": {}, "definitions": {"valence_offset_eV": "The film's valence edge less the substrate's.", "conduction_offset_eV": "The film's conduction edge less the substrate's.", "work_of_separation_J_per_m2": "The energy to part the interface into two relaxed slabs, with the film still strained.", "shortest_distance_across_A": "The shortest distance between an atom of the substrate and one of the film.", "interface_dipole_eV": "How far joining raises the film's levels against the substrate's, from where a common vacuum level puts them."}, "search": ["the learned potential PET-MAD, with D3's dispersion, relaxed 32 placings, and has a work of separation of 1.07 J/m² for this one", "NaErS₂(0001) is made neutral by a partly filled outer plane, and ends, before relaxing and in 2 cells of its face, in Na, S₂ at 1.8 Å", "Sr₄P₂O ends, before relaxing and in one cell of its face, in Sr, Sr₂P₂O at 1.7 Å (the cut goes through a plane of Sr₂, and leaves it partly filled, with Sr)", "the potential has no spin, and was given Y in place of Er"], "other_endings": [], "bonding": "shortest distance across 2.85 Å (P–Na, the film's atom first); contacts within 1.17 times their covalent radii and 0.7 Å of both atoms' shortest: P–Na 3.8 per nm² at 2.85–2.86 Å, Sr–S 5.7 per nm² at 3.04–3.24 Å, Sr–Na 3.8 per nm² at 3.37–3.43 Å", "structure": {"cell_A": [[-5.871, -3.39, 0.0], [7.828, -13.558, 0.0], [0.0, 0.0, 57.6]], "symbols": "Na S S Er Er S S Na Na S S Er Er S S Na Na S S Er Er S S Na Na S S Er Er S S Na Na S S Er Er S S Na Na S S Er Er S S Na Na S S Er Er S S Na Na S S Er Er S S Na Na S S Er Er S S Na Na S S Er Er S S Na Na S S Er Er S S Na Na S S Er Er S S Na Sr Sr Sr P P O Sr Sr Sr Sr P P O Sr Sr Sr Sr P P O Sr Sr Sr Sr P P O Sr Sr Sr Sr P P O Sr Sr Sr Sr P P O Sr Sr Sr Sr P P O Sr Sr Sr Sr P P O Sr Sr Sr Sr P P O Sr Sr Sr Sr P P O Sr Sr Sr Sr P P O Sr Sr Sr Sr P P O Sr Sr Sr Sr P P O Sr Sr Sr Sr P P O Sr", "substrate_atoms": 96, "positions_from_the_learned_potential_A": [[1.93, -10.18, 7.18], [0.0, -11.3, 8.6], [1.95, -7.91, 8.54], [3.93, -9.03, 10.08], [-0.02, -9.05, 10.13], [1.97, -10.16, 11.63], [3.89, -6.79, 11.63], [1.96, -7.91, 13.41], [0.0, -11.3, 13.41], [0.0, -9.04, 15.19], [3.91, -9.04, 15.19], [3.91, -6.78, 16.69], [1.96, -10.17, 16.69], [1.96, -7.91, 18.18], [0.0, -11.3, 18.18], [3.91, -9.04, 19.96], [0.0, -9.04, 19.96], [1.98, -10.19, 21.74], [-1.93, -10.15, 21.71], [0.01, -11.28, 23.25], [1.98, -7.9, 23.19], [3.93, -8.98, 24.74], [0.02, -9.02, 24.85], [2.15, -10.05, 26.4], [-0.03, -6.79, 7.18], [-1.96, -7.91, 8.6], [-0.01, -4.52, 8.54], [1.97, -5.64, 10.08], [-1.98, -5.66, 10.13], [0.02, -6.77, 11.63], [1.94, -3.4, 11.63], [0.0, -4.52, 13.41], [-1.96, -7.91, 13.41], [-1.96, -5.65, 15.19], [1.96, -5.65, 15.19], [1.96, -3.39, 16.69], [0.0, -6.78, 16.69], [0.0, -4.52, 18.18], [-1.96, -7.91, 18.18], [1.96, -5.65, 19.96], [-1.96, -5.65, 19.96], [0.0, -6.75, 21.74], [1.94, -3.38, 21.76], [-1.94, -7.9, 23.25], [0.0, -4.52, 23.31], [2.03, -5.66, 24.74], [-1.93, -5.7, 24.84], [0.21, -6.65, 26.39], [-1.98, -3.41, 7.18], [-3.91, -4.52, 8.6], [5.86, -14.69, 8.54], [0.01, -2.25, 10.08], [3.89, -15.83, 10.13], [-1.94, -3.38, 11.63], [7.81, -13.57, 11.63], [-1.96, -1.13, 13.41], [-3.91, -4.52, 13.41], [-3.91, -2.26, 15.19], [0.0, -2.26, 15.19], [0.0, -0.0, 16.69], [-1.96, -3.39, 16.69], [-1.96, -1.13, 18.18], [-3.91, -4.52, 18.18], [0.0, -2.26, 19.96], [-3.91, -2.26, 19.96], [-1.98, -3.39, 21.82], [7.81, -13.56, 21.83], [-3.92, -4.58, 23.32], [-1.96, -1.14, 23.32], [-0.04, -2.29, 24.94], [-3.96, -2.29, 24.83], [-2.22, -3.54, 26.46], [3.89, -13.57, 7.18], [1.96, -14.69, 8.6], [3.91, -11.3, 8.54], [5.88, -12.42, 10.08], [1.93, -12.44, 10.13], [3.93, -13.55, 11.63], [5.85, -10.18, 11.63], [3.91, -11.3, 13.41], [1.96, -14.69, 13.41], [1.96, -12.43, 15.19], [5.87, -12.43, 15.19], [5.87, -10.17, 16.69], [3.91, -13.56, 16.69], [3.91, -11.3, 18.18], [1.96, -14.69, 18.18], [5.87, -12.43, 19.96], [1.96, -12.43, 19.96], [3.9, -13.58, 21.82], [5.87, -10.19, 21.77], [1.9, -14.67, 23.32], [3.91, -11.3, 23.32], [5.82, -12.46, 24.97], [1.92, -12.37, 24.84], [3.6, -13.71, 26.45], [3.49, -7.07, 50.42], [-1.78, -7.04, 48.8], [-0.1, -3.17, 48.8], [-3.2, -4.45, 48.8], [1.43, -5.7, 48.8], [-0.67, -9.47, 49.12], [1.07, -8.46, 47.59], [-1.87, -10.16, 47.16], [1.02, -5.37, 45.6], [-3.12, -4.97, 45.6], [-0.38, -2.72, 45.6], [-1.53, -7.51, 45.6], [2.4, -7.7, 45.64], [3.88, -6.85, 43.94], [0.94, -8.54, 43.94], [-1.89, -7.02, 42.23], [-0.13, -3.28, 42.23], [-3.4, -4.45, 42.23], [1.37, -5.86, 42.23], [-0.52, -9.39, 42.23], [0.94, -8.54, 40.52], [3.88, -6.84, 40.53], [1.04, -5.32, 38.82], [-3.07, -4.97, 38.82], [-0.46, -2.75, 38.82], [-1.57, -7.55, 38.82], [2.41, -7.69, 38.82], [3.88, -6.85, 37.11], [0.94, -8.54, 37.11], [-1.89, -7.02, 35.4], [-0.13, -3.28, 35.41], [-3.4, -4.45, 35.41], [1.37, -5.86, 35.4], [-0.52, -9.39, 35.41], [0.94, -8.54, 33.7], [3.88, -6.84, 33.7], [1.02, -5.39, 32.05], [-3.05, -4.91, 32.06], [-0.44, -2.76, 32.09], [-1.58, -7.54, 32.07], [2.39, -7.71, 32.01], [3.91, -6.83, 30.38], [1.04, -8.49, 30.03], [-1.98, -7.09, 28.98], [-0.03, -3.16, 28.96], [-3.42, -4.55, 28.88], [1.39, -5.75, 28.85], [-0.6, -9.48, 28.56], [3.8, -6.87, 26.86], [-3.36, -1.98, 50.42], [5.07, -12.12, 48.8], [0.88, -11.64, 48.8], [3.65, -9.53, 48.8], [2.41, -14.18, 48.8], [-1.64, -0.99, 49.12], [-5.78, -3.38, 47.59], [-2.85, -1.69, 47.16], [2.0, -13.84, 45.6], [3.73, -10.06, 45.6], [0.6, -11.19, 45.6], [5.32, -12.59, 45.6], [-4.45, -2.62, 45.64], [-2.97, -1.76, 43.94], [-0.04, -0.07, 43.94], [4.96, -12.1, 42.23], [0.84, -11.75, 42.23], [3.45, -9.53, 42.23], [2.35, -14.33, 42.23], [-1.5, -0.91, 42.23], [-0.03, -0.07, 40.52], [-2.97, -1.76, 40.53], [2.02, -13.8, 38.82], [3.78, -10.06, 38.82], [0.52, -11.23, 38.82], [5.28, -12.63, 38.82], [-4.44, -2.61, 38.82], [-2.97, -1.76, 37.11], [-0.04, -0.07, 37.11], [4.96, -12.1, 35.4], [0.84, -11.75, 35.41], [3.45, -9.53, 35.41], [2.35, -14.33, 35.4], [-1.5, -0.91, 35.41], [-0.03, -0.07, 33.7], [-2.97, -1.76, 33.7], [2.08, -13.81, 32.05], [3.71, -10.05, 32.04], [0.55, -11.23, 32.08], [5.25, -12.63, 32.08], [-4.42, -2.6, 32.02], [-3.07, -1.81, 30.04], [-0.08, -0.09, 30.4], [5.12, -12.05, 28.95], [0.72, -11.78, 28.95], [3.58, -9.55, 28.85], [2.21, -14.32, 28.87], [-1.4, -0.9, 28.57], [-5.81, -3.4, 26.9]], "relaxed_positions_A": [[1.93, -10.18, 7.18], [0.0, -11.3, 8.6], [1.95, -7.91, 8.54], [3.93, -9.03, 10.08], [-0.02, -9.05, 10.13], [1.97, -10.16, 11.63], [3.89, -6.79, 11.63], [1.96, -7.91, 13.41], [0.0, -11.3, 13.41], [0.0, -9.04, 15.19], [3.91, -9.04, 15.19], [3.91, -6.78, 16.69], [1.96, -10.17, 16.69], [1.96, -7.91, 18.18], [0.0, -11.3, 18.18], [3.91, -9.04, 19.96], [0.0, -9.04, 19.96], [1.97, -10.18, 21.72], [-1.93, -10.15, 21.7], [0.01, -11.29, 23.23], [1.98, -7.9, 23.16], [3.92, -8.99, 24.67], [0.02, -9.03, 24.77], [2.15, -10.06, 26.39], [-0.03, -6.79, 7.18], [-1.96, -7.91, 8.6], [-0.01, -4.52, 8.54], [1.97, -5.64, 10.08], [-1.98, -5.66, 10.13], [0.02, -6.77, 11.63], [1.94, -3.4, 11.63], [0.0, -4.52, 13.41], [-1.96, -7.91, 13.41], [-1.96, -5.65, 15.19], [1.96, -5.65, 15.19], [1.96, -3.39, 16.69], [0.0, -6.78, 16.69], [0.0, -4.52, 18.18], [-1.96, -7.91, 18.18], [1.96, -5.65, 19.96], [-1.96, -5.65, 19.96], [-0.0, -6.76, 21.72], [1.95, -3.38, 21.75], [-1.94, -7.9, 23.23], [0.0, -4.52, 23.27], [2.01, -5.67, 24.67], [-1.92, -5.69, 24.75], [0.2, -6.64, 26.38], [-1.98, -3.41, 7.18], [-3.91, -4.52, 8.6], [5.86, -14.69, 8.54], [0.01, -2.25, 10.08], [3.89, -15.83, 10.13], [-1.94, -3.38, 11.63], [7.81, -13.57, 11.63], [-1.96, -1.13, 13.41], [-3.91, -4.52, 13.41], [-3.91, -2.26, 15.19], [0.0, -2.26, 15.19], [0.0, 0.0, 16.69], [-1.96, -3.39, 16.69], [-1.96, -1.13, 18.18], [-3.91, -4.52, 18.18], [0.0, -2.26, 19.96], [-3.91, -2.26, 19.96], [-1.97, -3.4, 21.79], [7.82, -13.56, 21.79], [-3.92, -4.57, 23.28], [-1.96, -1.13, 23.28], [-0.04, -2.28, 24.83], [-3.95, -2.28, 24.75], [-2.22, -3.54, 26.44], [3.89, -13.57, 7.18], [1.96, -14.69, 8.6], [3.91, -11.3, 8.54], [5.88, -12.42, 10.08], [1.93, -12.44, 10.13], [3.93, -13.55, 11.63], [5.85, -10.18, 11.63], [3.91, -11.3, 13.41], [1.96, -14.69, 13.41], [1.96, -12.43, 15.19], [5.87, -12.43, 15.19], [5.87, -10.17, 16.69], [3.91, -13.56, 16.69], [3.91, -11.3, 18.18], [1.96, -14.69, 18.18], [5.87, -12.43, 19.96], [1.96, -12.43, 19.96], [3.9, -13.57, 21.79], [5.87, -10.18, 21.76], [1.91, -14.68, 23.28], [3.92, -11.3, 23.28], [5.84, -12.46, 24.84], [1.93, -12.38, 24.75], [3.61, -13.71, 26.43], [3.49, -7.07, 50.41], [-1.78, -7.04, 48.79], [-0.1, -3.16, 48.8], [-3.21, -4.45, 48.79], [1.43, -5.7, 48.79], [-0.67, -9.47, 49.11], [1.07, -8.46, 47.58], [-1.87, -10.16, 47.15], [1.02, -5.36, 45.59], [-3.13, -4.97, 45.59], [-0.38, -2.72, 45.59], [-1.53, -7.51, 45.59], [2.4, -7.7, 45.63], [3.88, -6.84, 43.93], [0.94, -8.54, 43.93], [-1.89, -7.02, 42.22], [-0.14, -3.28, 42.22], [-3.4, -4.44, 42.22], [1.36, -5.85, 42.22], [-0.53, -9.38, 42.22], [0.94, -8.54, 40.52], [3.87, -6.84, 40.52], [1.04, -5.32, 38.81], [-3.07, -4.97, 38.81], [-0.46, -2.75, 38.81], [-1.57, -7.55, 38.81], [2.41, -7.69, 38.81], [3.88, -6.84, 37.1], [0.94, -8.54, 37.1], [-1.89, -7.02, 35.4], [-0.14, -3.28, 35.4], [-3.4, -4.44, 35.4], [1.36, -5.85, 35.4], [-0.53, -9.38, 35.4], [0.94, -8.54, 33.69], [3.87, -6.84, 33.69], [1.03, -5.38, 32.07], [-3.06, -4.91, 32.07], [-0.45, -2.75, 32.05], [-1.58, -7.54, 32.04], [2.38, -7.71, 31.99], [3.92, -6.82, 30.37], [1.03, -8.48, 30.02], [-1.99, -7.08, 28.99], [-0.02, -3.18, 28.98], [-3.44, -4.54, 28.82], [1.41, -5.75, 28.8], [-0.61, -9.46, 28.52], [3.77, -6.89, 26.88], [-3.36, -1.98, 50.41], [5.07, -12.12, 48.79], [0.88, -11.64, 48.8], [3.64, -9.53, 48.79], [2.41, -14.17, 48.79], [-1.65, -0.99, 49.11], [-5.78, -3.38, 47.58], [-2.85, -1.68, 47.15], [2.0, -13.84, 45.59], [3.72, -10.06, 45.59], [0.59, -11.19, 45.59], [5.32, -12.59, 45.59], [-4.45, -2.62, 45.63], [-2.97, -1.76, 43.93], [-0.04, -0.06, 43.93], [4.95, -12.1, 42.22], [0.84, -11.75, 42.22], [3.45, -9.53, 42.22], [2.34, -14.33, 42.22], [-1.51, -0.91, 42.22], [-0.04, -0.06, 40.52], [-2.98, -1.76, 40.52], [2.02, -13.8, 38.81], [3.78, -10.06, 38.81], [0.51, -11.22, 38.81], [5.28, -12.63, 38.81], [-4.44, -2.6, 38.81], [-2.97, -1.76, 37.1], [-0.04, -0.06, 37.1], [4.95, -12.1, 35.4], [0.84, -11.75, 35.4], [3.45, -9.53, 35.4], [2.34, -14.33, 35.4], [-1.51, -0.91, 35.4], [-0.04, -0.06, 33.69], [-2.98, -1.76, 33.69], [2.08, -13.81, 32.07], [3.71, -10.04, 32.07], [0.54, -11.22, 32.05], [5.25, -12.64, 32.05], [-4.42, -2.6, 31.99], [-3.07, -1.81, 30.03], [-0.08, -0.09, 30.39], [5.1, -12.04, 28.97], [0.74, -11.79, 28.98], [3.58, -9.53, 28.8], [2.2, -14.34, 28.82], [-1.41, -0.89, 28.52], [-5.79, -3.38, 26.91]], "largest_force_eV_per_A": 0.042}, "notes_on_the_results": {"warnings": ["NaErS₂'s bare levels, and so the dipole, are those of its partly filled plane, and may be far from a real surface's. So may the line-up, where the crystals hardly bond.", "Sr₄P₂O's bare levels, and so the dipole, are those of its partly filled plane, and may be far from a real surface's. So may the line-up, where the crystals hardly bond.", "The joined cell has rearranged, moving an atom of Sr in Sr₄P₂O by 3.3 Å, and another search could end elsewhere."]}, "run_times": ["structure search with the learned potential PET-MAD and D3 (194 atoms): 311 s on 16 vCPUs (AMD EPYC).", "r²SCAN+rVV10 potentials and edges of a bulk crystal in our DFT code, 2 runs (4 to 7 atoms): 5 to 6 s each on 16 vCPUs (AMD EPYC).", "HSE06 band edges of a bulk crystal in our DFT code (4 atoms): 14 s on 16 vCPUs (AMD EPYC).", "HSE06 band edges of a bulk crystal in our DFT code (7 atoms): 9 s on 16 vCPUs (AMD EPYC).", "r²SCAN+rVV10 relaxation of a slab in our DFT code, 3 runs (96 to 194 atoms): 255 to 1,410 s each on 16 vCPUs (Intel Xeon).", "r²SCAN+rVV10 single point of a slab in our DFT code, 3 runs (96 to 194 atoms): 106 to 238 s each on 16 vCPUs (AMD EPYC, Intel Xeon)."]}